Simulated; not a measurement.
{"formula": "Al(SeO4)F", "space_group": "C2/c", "property": "effective masses", "method": {"name": "r²SCAN without spin–orbit coupling or phonons, as the bare bands' conductivity masses, averaged over each edge's carriers at 300 K", "program": "The DFT code and BoltzTraP2 26.3.1", "known_error": "We have no test on bands as narrow as its holes', whose masses depend strongly on the functional, and whose real carriers often hop as small polarons, while in our tests the electrons' masses of 12 semiconductors were 8% off HSE06's."}, "notes": ["A carrier's mass is the harmonic mean over directions.", "The distance to the next band is the least at one k-point, among the states within 0.1 eV of the edge.", "The remaining notes are on the crystal's structure and ground state.", "The gap in r²SCAN is typically 20 to 30% too narrow, by our tests."], "caution": "The crystal's structure or ground state is in some doubt; see the notes after the results.", "structure": {"cell": {"a": 6.591, "b": 8.148, "c": 6.902, "beta": 115}, "sites": [["Al", "4a", 0, 0, 0], ["Se", "4e", 0, 0.3239, 0.25], ["O", "8f", 0.1017, 0.211, 0.1149], ["O", "8f", 0.1964, 0.4413, 0.4181], ["F", "4e", 0, 0.9329, 0.25]], "relaxed_in": "r²SCAN", "starting_structure": "a guess, made by putting other elements into another crystal's structure, and relaxing or resizing it with learned potentials"}, "values": {"electron_mass_mₑ": 0.59, "electron_masses_by_direction_mₑ": {"along b": 0.52, "at 7° from the normal to the bc plane": 0.61, "at 7° from c": 0.67}, "electron_density_of_states_mass_mₑ": 0.58, "effective_density_of_conduction_states_at_300_K_per_cm3": 1.1e+19, "conduction_bottom_at": "Γ", "distance_to_the_next_conduction_band_eV": 0.8, "hole_mass_mₑ": 3.1, "hole_masses_by_direction_mₑ": {"at 8° from the normal to the bc plane": 2.2, "along b": 2.7, "at 8° from c": 7.1}, "hole_density_of_states_mass_mₑ": 3.2, "effective_density_of_valence_states_at_300_K_per_cm3": 1.4e+20, "valence_top_at": "Γ", "distance_to_the_next_valence_band_eV": 0.18}, "ground_state": {"method": "r²SCAN", "program": "dft", "energy_above_hull_meV_per_atom": 0, "magnetic_order": "none"}, "notes_on_the_results": {"notes": ["The remaining notes are on the crystal's structure and ground state.", "The crystal's relaxation moved far from the starting structure.", "The crystal's relaxation began in space group P-1 with 14 atoms in the primitive cell, and ended within 0.03 Å of the higher symmetry of space group C2/c."]}, "run_times": {"this_property": ["r²SCAN single point with band energies, 5 runs (14 atoms, 72 k-points): from 9 s (bands at 290 k-points) to 12 s (bands at 320 k-points) on 16 vCPUs (AMD EPYC), summing to 54 s.", "BoltzTraP2, band interpolation and Boltzmann transport (14 atoms, 4 bands, 724 irreducible k-points): 14 s on 4 vCPUs (Intel Xeon).", "Together these used 15 vCPU-minutes."]}}